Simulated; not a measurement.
{"series": "On bare α-MoO₃(010), HL hands one L to one Mo atom, while the rest of it bonds to an O atom", "what_changes": "the ligand L", "about": "These values are gathered from the members' own records, and the series may have further members that aren't given here. A pair of members is compared in the methods that have both. The methods disagree on it if two put it in opposite orders, each by more than any stated margin, and it's otherwise too close to tell if one is within that margin. Signs are counted likewise. A percentage is null where the mean size is within the margin. Agreement between methods doesn't show that they're right.", "quantities": [{"quantity": "the adsorption energy, in eV", "methods_and_checks": ["A model of a step in thermal atomic layer etching. Materials and reagents are varied systematically, so this pair needn't be a known or workable etch. A star marks what is bound to the surface. Each gas is the one written molecule, though some would condense or form dimers, as those of Al and Ga do strongly. Plane-wave PAW DFT on slabs in the DFT code, with no zero-point terms. A learned potential proposed the structures, r²SCAN+rVV10 converged them, and any other method is a single point on those. This sort of step hasn't been checked against measurements on surfaces. RPBE has no dispersion term, so can put a state that dispersion binds, as it does a large adsorbed molecule, far too high. The methods' agreement is therefore also counted without it. A search with twice the effort and another seed led DFT to a highest saddle or a product over 0.1 eV lower in 8 of 28 repeated cases (by up to 1.19 eV), and to another sort of outcome in 3. On bare oxides alone, it found a lower one in 4 of 7."], "members": [{"member": "acac", "note": "O* + Hacac → O–H* + acac*. acac is acetylacetonate. The gap all but closes on the way. HSE06-D3(BJ) is less sure here. Its own record lists a doubt.", "r²SCAN+rVV10": -0.41, "HSE06-D3(BJ)": -0.38, "rev-vdW-DF2": -0.32, "RPBE": 0.25}, {"member": "acnac", "note": "O* + Hacnac → O–H* + acnac*. acnac is 4-iminopent-2-en-2-olate. The gap all but closes on the way. HSE06-D3(BJ) is less sure here. Its own record lists a doubt.", "r²SCAN+rVV10": -0.62, "HSE06-D3(BJ)": -0.42, "rev-vdW-DF2": -0.61, "RPBE": -0.03}, {"member": "hfac", "note": "O* + Hhfac → O–H* + hfac*. hfac is hexafluoroacetylacetonate. HSE06-D3(BJ) is less sure here. Its own record lists a doubt.", "r²SCAN+rVV10": -0.42, "HSE06-D3(BJ)": -0.39, "rev-vdW-DF2": -0.3, "RPBE": 0.26}, {"member": "tfac", "note": "O* + Htfac → O–H* + tfac*. tfac is trifluoroacetylacetonate. HSE06-D3(BJ) is less sure here. Its own record lists a doubt.", "r²SCAN+rVV10": -0.42, "HSE06-D3(BJ)": -0.4, "rev-vdW-DF2": -0.31, "RPBE": 0.22}], "agreement": {"margin": 0.03, "all methods but RPBE": {"on_each_member's_sign": {"agree": 4, "disagree": 0}, "on_each_pair's_order": {"agree": 1, "disagree": 0, "too_close_to_tell": 5}}, "all methods": {"on_each_member's_sign": {"agree": 0, "disagree": 3, "too_close_to_tell": 1}, "on_each_pair's_order": {"agree": 1, "disagree": 0, "too_close_to_tell": 5}}, "HSE06-D3(BJ) against r²SCAN+rVV10": {"on_each_member's_sign": {"agree": 4, "disagree": 0}, "on_each_pair's_order": {"agree": 1, "disagree": 0, "too_close_to_tell": 5}, "mean_difference": 0.07, "mean_absolute_difference_as_percent_of_the_mean_size": 15.0, "mean_absolute_difference_in_changes_between_members_as_percent_of_their_mean_size": 85.7}, "rev-vdW-DF2 against r²SCAN+rVV10": {"on_each_member's_sign": {"agree": 4, "disagree": 0}, "on_each_pair's_order": {"agree": 3, "disagree": 0, "too_close_to_tell": 3}, "mean_difference": 0.0825, "mean_absolute_difference_as_percent_of_the_mean_size": 17.6, "mean_absolute_difference_in_changes_between_members_as_percent_of_their_mean_size": 55.6}, "RPBE against r²SCAN+rVV10": {"on_each_member's_sign": {"agree": 0, "disagree": 3, "too_close_to_tell": 1}, "on_each_pair's_order": {"agree": 3, "disagree": 0, "too_close_to_tell": 3}, "mean_difference": 0.642, "mean_absolute_difference_as_percent_of_the_mean_size": 137.4, "mean_absolute_difference_in_changes_between_members_as_percent_of_their_mean_size": 46.0}}}, {"quantity": "the reaction energy, in eV", "methods_and_checks": ["A model of a step in thermal atomic layer etching. Materials and reagents are varied systematically, so this pair needn't be a known or workable etch. A star marks what is bound to the surface. Each gas is the one written molecule, though some would condense or form dimers, as those of Al and Ga do strongly. Plane-wave PAW DFT on slabs in the DFT code, with no zero-point terms. A learned potential proposed the structures, r²SCAN+rVV10 converged them, and any other method is a single point on those. This sort of step hasn't been checked against measurements on surfaces. RPBE has no dispersion term, so can put a state that dispersion binds, as it does a large adsorbed molecule, far too high. The methods' agreement is therefore also counted without it. A search with twice the effort and another seed led DFT to a highest saddle or a product over 0.1 eV lower in 8 of 28 repeated cases (by up to 1.19 eV), and to another sort of outcome in 3. On bare oxides alone, it found a lower one in 4 of 7."], "members": [{"member": "acac", "note": "O* + Hacac → O–H* + acac*. acac is acetylacetonate. The gap all but closes on the way. HSE06-D3(BJ) is less sure here. It's to the lowest product that was found, and not the path's own. Its own record lists a doubt.", "r²SCAN+rVV10": -0.19, "HSE06-D3(BJ)": -0.02, "rev-vdW-DF2": 0.03, "RPBE": 1.63}, {"member": "acnac", "note": "O* + Hacnac → O–H* + acnac*. acnac is 4-iminopent-2-en-2-olate. The gap all but closes on the way. Its value was withheld."}, {"member": "hfac", "note": "O* + Hhfac → O–H* + hfac*. hfac is hexafluoroacetylacetonate. In its product 3 of the slab's own bonds to O have also parted. HSE06-D3(BJ) is less sure here. Its own record lists a doubt.", "r²SCAN+rVV10": 0.38, "HSE06-D3(BJ)": 0.43, "rev-vdW-DF2": 0.55, "RPBE": 1.59, "ωB97M-V": 0.66}, {"member": "tfac", "note": "O* + Htfac → O–H* + tfac*. tfac is trifluoroacetylacetonate. HSE06-D3(BJ) is less sure here. Its own record lists a doubt.", "r²SCAN+rVV10": 0.13, "HSE06-D3(BJ)": 0.34, "rev-vdW-DF2": 0.37, "RPBE": 1.9}], "agreement": {"margin": 0.03, "all methods but RPBE": {"on_each_member's_sign": {"agree": 2, "disagree": 0, "too_close_to_tell": 1}, "on_each_pair's_order": {"agree": 3, "disagree": 0}}, "all methods": {"on_each_member's_sign": {"agree": 2, "disagree": 1}, "on_each_pair's_order": {"agree": 1, "disagree": 2}}, "HSE06-D3(BJ) against r²SCAN+rVV10": {"on_each_member's_sign": {"agree": 2, "disagree": 0, "too_close_to_tell": 1}, "on_each_pair's_order": {"agree": 3, "disagree": 0}, "mean_difference": 0.143, "mean_absolute_difference_as_percent_of_the_mean_size": 61.4, "mean_absolute_difference_in_changes_between_members_as_percent_of_their_mean_size": 28.1}, "rev-vdW-DF2 against r²SCAN+rVV10": {"on_each_member's_sign": {"agree": 2, "disagree": 0, "too_close_to_tell": 1}, "on_each_pair's_order": {"agree": 3, "disagree": 0}, "mean_difference": 0.21, "mean_absolute_difference_as_percent_of_the_mean_size": 90.0, "mean_absolute_difference_in_changes_between_members_as_percent_of_their_mean_size": 12.3}, "RPBE against r²SCAN+rVV10": {"on_each_member's_sign": {"agree": 2, "disagree": 1}, "on_each_pair's_order": {"agree": 1, "disagree": 2}, "mean_difference": 1.6, "mean_absolute_difference_as_percent_of_the_mean_size": 685.7, "mean_absolute_difference_in_changes_between_members_as_percent_of_their_mean_size": 107.0}}}]}